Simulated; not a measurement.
{"formula": "Ra3CaF8", "space_group": "I4/mmm", "property": "orbital make-up of the electronic states", "method": {"name": "r²SCAN, with Löwdin's projections of the states", "program": "our DFT code", "known_error": "In our tests on 61 crystals, our DFT code and VASP agreed within 0.05 eV on a centre and 1 point on a share nine times in ten, but another choice of orbitals often changes a share by 10 to 60% of itself, and typically moves a centre by 0.1 eV, or by 0.3 for an early metal's d and 0.7 for a metal's p."}, "notes": ["Our DFT code projects the states on free atoms' orbitals, made orthogonal by Löwdin's method, and our own script averages over energy, so counts and shares are approximate.", "A shell's centre is the mean energy of the middle 80% of its filled states, over all its element's atoms, and its marks are the means around their 10% and 90% points. Its count includes its share of the bonds, so a formally empty shell has one too.", "What a shell has below the lowest energy that is counted, as in the 2s bands of N, O and F, is left out, so its count can be short.", "Energies are from the valence-band top, and states are counted down to −12 eV. A shell may have gaps between its marks, so its centre is a mean and needn't be a level. Weight in a distant band can pull a mark far out, and the centre too.", "The shares of the highest filled and the lowest empty state are means over any states that are degenerate with them. Those within 0.3 eV can differ, since a flatter band nearby can outweigh that state.", "The empty d shells of Ra and Ca are projected on for the shares, and not for the counts.", "The d shells of Ra and Ca are wide enough to take in part of the neighbours' states, so their weight in the filled states can be too high.", "The values leave out spin–orbit coupling.", "The remaining notes are on the crystal's structure and ground state.", "Nearly all the compounds of Ra from which the hull is built are copies of like elements' compounds, so a missing competing phase is likelier than usual.", "The gap of a halide in r²SCAN is typically 25 to 35% too narrow, by our tests.", "With spin–orbit coupling a gap in r²SCAN is usually too narrow, so it needn't be nearer the real one than the gap without."], "caution": "Some of these results are doubtful; see the notes after them.", "values": {"filled_shells": {"F 2p": {"electrons_per_atom": 5.8, "centre_eV": -0.85, "lower_mark_eV": -1.8, "upper_mark_eV": -0.2}}, "shares_within_0.3_eV_of_the_valence_band_top_percent": {"F 2p": 92, "Ra 6d": 1, "the rest": 7}, "shares_within_0.3_eV_of_the_conduction_band_bottom_percent": {"Ra 6d": 18, "F 2p": 4, "the rest": 78}, "shares_of_the_highest_filled_state_percent": {"F 2p": 93, "the rest": 7}, "shares_of_the_lowest_empty_state_percent": {"Ra 6d": 13, "F 2p": 3, "the rest": 84}}, "structure": {"cell": {"a": 6.169, "c": 12.247}, "sites": [["Ra", "2a", 0, 0, 0], ["Ra", "4d", 0, 0.5, 0.25], ["Ca", "2b", 0, 0, 0.5], ["F", "16m", 0.2302, 0.2302, 0.3838]], "relaxed_in": "r²SCAN", "starting_structure": "a guess, made by putting other elements into another crystal's structure, with its cell estimated from like compounds, by learned potentials and a fit to DFT's volumes"}, "ground_state": {"method": "r²SCAN", "program": "our DFT code", "energy_above_hull_meV_per_atom": 54, "magnetic_order": "none"}, "notes_on_the_results": {"notes": ["The rest of the states lies in shells that aren't named, such as most elements' outer s, or in no orbital, as between the atoms. At the conduction-band bottom it is so large that the named shells are a poor description. Most metals' empty p shells aren't projected on, so their neighbours' counts and shares take in part of that weight."]}, "run_times": {"this_property": ["Our DFT code, r²SCAN single point with density of states, 2 runs (12 atoms, 5×5×5 k-mesh, 10×10×10 k-mesh for the density of states): 22 to 28 s each on 16 vCPUs (Intel Xeon).", "Of these, the runs added for the analysis of the shells (methods run: r²SCAN) used 5.9 vCPU-minutes.", "Of these, the runs added for the analysis of the band edges (methods run: r²SCAN) used 7.5 vCPU-minutes.", "A calculation may also rest on runs that weren't added for it."]}}